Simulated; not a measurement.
{"material": "Fm-3m RbI(100) on P4/nmm BiOI(001)", "family": "junctions of semiconductors and insulators", "design": {"substrate": "BiOI", "film": "RbI", "fit": 1}, "method": "One abrupt interface between two stoichiometric slabs in vacuum, at 0 K, with the film strained to the substrate. Indices are on the axes of each space group's standard setting. Each crystal was relaxed beforehand in r²SCAN+rVV10 in VASP. The learned potential PET-MAD ranked its faces and endings, and with D3 chose the arrangement, and but for magnetic metals and some other magnets set the film's thinning and inner displacements and each slab's far face, which DFT holds as they are. r²SCAN+rVV10 in our DFT code (PAW, 480 eV, dipole correction) relaxed up to 6 Å on each side of the interface, and the same atoms of each slab alone, for up to three pairs of endings. The values are those of the pair with the highest work of separation less the cost of its two cuts, which is the potential's less what the bare slabs gain in DFT. Band edges are those of the unstrained bulk crystals in HSE06, plus any spin–orbit shift, lined up by the atoms' potentials in each slab's middle, and followed to the interface along any field there. The spin–orbit shifts of BiOI are HSE06's own, on that build. They're how far the whole zone's edges move, against the mean potential, when the coupling is turned on. The spin–orbit shifts of RbI are from r²SCAN in VASP.", "check_against_measurements": {"summary": "The valence offsets were compared with published measurements on 103 pairs, whatever face was measured, and the conduction offsets on 40, many of them derived from measured gaps. They were 0.91 and 0.93 eV off (root mean square). Half of the valence offsets were within 0.38 eV, but 19 missed by over 1 eV, and the worst by 3.9 eV. Sorted afterwards, those with a face that is said to be made neutral by a partly filled plane, or with a warning of a field, did no better than predicting no change, and those with a gap of over 6 eV were about 1.2 eV off. The work and the dipole are unchecked. About a fifth of the library was added after this comparison: most of its magnets, ordered alloys and semimetals, every crystal of over 24 atoms, and those with Pr, Nd or a noble gas.", "properties": {"valence offset": {"bar": "missed, with a mean error in a change of 0.92 eV, against a bar of 0.35 and 1.76 for predicting no change", "least_change_taken_as_resolved": "0.95 eV"}, "conduction offset": {"bar": "missed, with a mean error in a change of 0.70 eV, against a bar of 0.35 and 1.42 for predicting no change", "least_change_taken_as_resolved": "0.95 eV"}}}, "known_limit": "Our DFT code often warns that a k-mesh, which is shifted off Γ, lacks the crystal's symmetry. For 107 bulk crystals with that warning, the HSE06 gaps were within 0.1 eV of VASP's. Its effect on the slabs is untested.", "warnings": ["Nothing tests how far the two crystals would react in time, or whether this interface could be grown. Other faces, endings or oxygen contents can give very different values."], "caution": "Some of these results are doubtful; see the notes after them.", "substrate": {"formula": "BiOI", "space_group": "P4/nmm", "lattice_lengths_A": [3.995, 3.995, 9.234], "face": "(001)", "cells_in_the_ending": 1, "outer_planes_before_relaxing": "I, Bi at 1.8 Å", "on_the_relaxed_bare_face": "each element's outermost atom lies at a depth of 0.0 Å for I, 1.9 Å for Bi and 3.1 Å for O", "hse06_gap_eV": 1.89, "r2scan_rvv10_gap_without_spin_orbit_coupling_eV": 1.91, "spin_orbit_coupling_included": true, "bare_ionisation_energy_eV": 6.88, "bare_electron_affinity_eV": 4.99}, "film": {"formula": "RbI", "space_group": "Fm-3m", "lattice_lengths_A": [7.315, 7.315, 7.315], "face": "(100)", "cells_in_the_ending": 1, "outer_planes_before_relaxing": "RbI, RbI at 3.7 Å", "on_the_relaxed_bare_face": "each element's outermost atom lies at a depth of 0.0 Å for I and 0.0 Å for Rb", "note": "The lattice lengths are the unstrained crystal's, and the bare levels the strained film's.", "hse06_gap_eV": 4.61, "r2scan_rvv10_gap_without_spin_orbit_coupling_eV": 4.42, "spin_orbit_coupling_included": true, "bare_ionisation_energy_eV": 5.86, "bare_electron_affinity_eV": 1.25}, "fit": "5 cells of RbI(100) on 8 of BiOI(001), with [031] along [110], in 127.7 Å² and 146 atoms; the film is strained by −2.3% and −2.3% in the plane and +0.4% along its normal", "values": {"valence_offset_eV": 1.06, "conduction_offset_eV": 3.78, "work_of_separation_J_per_m2": 0.17, "shortest_distance_across_A": 3.83, "interface_dipole_eV": 0.04, "alignment": "staggered (type II), with the lower conduction edge in BiOI and the higher valence edge in RbI"}, "standard_errors": {}, "definitions": {"valence_offset_eV": "The film's valence edge less the substrate's.", "conduction_offset_eV": "The film's conduction edge less the substrate's.", "work_of_separation_J_per_m2": "The energy to part the interface into two relaxed slabs, with the film still strained.", "shortest_distance_across_A": "The shortest distance between an atom of the substrate and one of the film.", "interface_dipole_eV": "How far joining raises the film's levels against the substrate's, from where a common vacuum level puts them."}, "search": ["the learned potential PET-MAD, with D3's dispersion, relaxed 32 placings, and has a work of separation of 0.25 J/m² for this one", "BiOI ends, before relaxing and in one cell of its face, in I, Bi at 1.8 Å", "RbI ends, before relaxing and in one cell of its face, in RbI, RbI at 3.7 Å"], "other_endings": [], "bonding": "shortest distance across 3.83 Å (Rb–I, the film's atom first); contacts within 1.17 times their covalent radii and 0.7 Å of both atoms' shortest: Rb–I 3.9 per nm² at 3.83–4.16 Å", "structure": {"cell_A": [[7.99, 7.99, 0.0], [-7.99, 7.99, 0.0], [0.0, 0.0, 48.0]], "symbols": "I Bi O O Bi I I Bi O O Bi I I Bi O O Bi I I Bi O O Bi I I Bi O O Bi I I Bi O O Bi I I Bi O O Bi I I Bi O O Bi I I Bi O O Bi I I Bi O O Bi I I Bi O O Bi I I Bi O O Bi I I Bi O O Bi I I Bi O O Bi I I Bi O O Bi I I Bi O O Bi I Rb I Rb I Rb I Rb I Rb I Rb I Rb I Rb I Rb I Rb I Rb I Rb I Rb I Rb I Rb I Rb I Rb I Rb I Rb I Rb I Rb I Rb I Rb I Rb I Rb I", "substrate_atoms": 96, "positions_from_the_learned_potential_A": [[-2.0, 4.0, 7.11], [-4.0, 5.99, 8.97], [3.99, 11.98, 10.19], [-2.0, 5.99, 10.19], [-2.0, 3.99, 11.41], [-3.99, 5.99, 13.25], [-2.0, 3.99, 16.35], [-3.99, 5.99, 18.2], [-3.98, 3.99, 19.42], [-1.99, 5.99, 19.42], [-2.0, 4.0, 20.63], [-3.95, 6.01, 22.48], [-2.0, 7.99, 7.11], [-4.0, 9.98, 8.97], [-4.0, 7.99, 10.19], [-2.0, 9.99, 10.19], [-2.0, 7.99, 11.41], [-3.99, 9.99, 13.25], [-2.0, 7.99, 16.35], [-3.99, 9.99, 18.2], [-3.99, 7.99, 19.41], [-2.0, 9.99, 19.42], [-2.0, 7.99, 20.63], [-4.02, 9.97, 22.46], [-5.99, 7.99, 7.11], [-0.0, 1.99, 8.97], [-0.0, 15.98, 10.19], [-5.99, 9.99, 10.19], [-5.99, 7.99, 11.41], [-0.0, 2.0, 13.25], [-5.99, 7.99, 16.35], [-0.0, 2.0, 18.2], [-0.0, 15.97, 19.42], [-5.99, 9.98, 19.42], [-5.99, 8.0, 20.63], [-0.01, 1.98, 22.52], [2.0, 4.0, 7.11], [-0.0, 5.99, 8.97], [-0.0, 3.99, 10.19], [2.0, 5.99, 10.19], [2.0, 3.99, 11.41], [-0.0, 5.99, 13.25], [2.0, 3.99, 16.35], [-0.0, 5.99, 18.2], [0.0, 4.0, 19.42], [2.0, 5.99, 19.43], [2.0, 3.99, 20.63], [0.01, 6.01, 22.52], [2.0, 7.99, 7.11], [-0.0, 9.98, 8.97], [-0.0, 7.99, 10.19], [2.0, 9.99, 10.19], [2.0, 7.99, 11.41], [-0.0, 9.99, 13.25], [2.0, 7.99, 16.35], [-0.0, 9.99, 18.2], [0.01, 7.99, 19.42], [2.0, 9.99, 19.43], [1.99, 7.98, 20.63], [-0.04, 10.01, 22.51], [2.0, 11.99, 7.11], [-0.0, 13.98, 8.97], [-0.0, 11.98, 10.19], [2.0, 13.98, 10.19], [2.0, 11.98, 11.41], [-0.0, 13.98, 13.25], [2.0, 11.98, 16.35], [-0.0, 13.98, 18.2], [0.0, 11.98, 19.42], [2.0, 13.97, 19.42], [1.99, 11.99, 20.63], [0.03, 13.97, 22.52], [-2.0, 11.99, 7.11], [3.99, 5.99, 8.97], [-4.0, 11.98, 10.19], [-2.0, 13.98, 10.19], [-2.0, 11.98, 11.41], [3.99, 5.99, 13.25], [-2.0, 11.98, 16.35], [3.99, 5.99, 18.2], [3.99, 4.0, 19.42], [-2.0, 13.98, 19.42], [-1.99, 11.98, 20.63], [4.0, 5.98, 22.51], [5.99, 7.99, 7.11], [3.99, 9.98, 8.97], [3.99, 7.99, 10.19], [5.99, 9.99, 10.19], [5.99, 7.99, 11.41], [3.99, 9.99, 13.25], [5.99, 7.99, 16.35], [3.99, 9.99, 18.2], [3.99, 7.99, 19.43], [5.99, 9.98, 19.43], [6.0, 7.99, 20.63], [3.99, 9.99, 22.51], [2.96, 5.57, 40.87], [-3.43, 10.36, 40.89], [-3.42, 10.37, 37.22], [-6.63, 8.76, 37.21], [2.96, 5.56, 33.54], [-3.43, 10.36, 33.54], [-3.43, 10.36, 29.88], [2.96, 5.58, 29.92], [2.96, 5.58, 26.13], [-3.39, 10.39, 26.37], [-0.23, 11.96, 40.87], [1.36, 8.76, 40.89], [1.37, 8.77, 37.22], [-1.84, 7.16, 37.21], [-0.24, 11.95, 33.54], [1.36, 8.76, 33.54], [1.35, 8.76, 29.82], [-0.24, 11.97, 29.89], [-0.23, 11.98, 25.96], [1.38, 8.76, 26.27], [-6.62, 8.76, 40.87], [-5.03, 5.57, 40.89], [-5.02, 5.57, 37.22], [-0.24, 11.96, 37.21], [-6.63, 8.76, 33.54], [-5.03, 5.56, 33.54], [-5.03, 5.58, 29.87], [-6.63, 8.78, 29.89], [-6.61, 8.79, 25.99], [-5.06, 5.58, 26.34], [-1.83, 7.16, 40.87], [-0.23, 3.97, 40.89], [-0.22, 3.97, 37.22], [4.56, 10.36, 37.21], [-1.83, 7.16, 33.54], [-0.24, 3.96, 33.54], [-0.24, 3.97, 29.86], [-1.84, 7.16, 29.88], [-1.84, 7.17, 25.92], [-0.24, 3.99, 26.32], [4.56, 10.36, 40.87], [6.16, 7.16, 40.89], [6.17, 7.17, 37.22], [2.96, 5.57, 37.21], [4.56, 10.36, 33.54], [6.16, 7.16, 33.54], [6.17, 7.16, 29.82], [4.55, 10.36, 29.93], [4.57, 10.39, 26.19], [6.16, 7.21, 26.25]], "relaxed_positions_A": [[-2.0, 4.0, 7.11], [-4.0, 5.99, 8.97], [3.99, 11.98, 10.19], [-2.0, 5.99, 10.19], [-2.0, 3.99, 11.41], [-3.99, 5.99, 13.25], [-2.0, 3.99, 16.35], [-3.99, 5.99, 18.2], [-3.98, 3.99, 19.42], [-1.99, 5.99, 19.41], [-2.0, 4.0, 20.63], [-3.96, 6.01, 22.45], [-2.0, 7.99, 7.11], [-4.0, 9.98, 8.97], [-4.0, 7.99, 10.19], [-2.0, 9.99, 10.19], [-2.0, 7.99, 11.41], [-3.99, 9.99, 13.25], [-2.0, 7.99, 16.35], [-3.99, 9.99, 18.2], [-3.99, 7.99, 19.4], [-2.0, 10.0, 19.4], [-2.0, 7.98, 20.63], [-4.02, 9.97, 22.44], [-5.99, 7.99, 7.11], [-0.0, 1.99, 8.97], [-0.0, 15.98, 10.19], [-5.99, 9.99, 10.19], [-5.99, 7.99, 11.41], [0.0, 2.0, 13.25], [-5.99, 7.99, 16.35], [0.0, 2.0, 18.2], [-0.01, 15.98, 19.41], [-6.0, 9.98, 19.41], [-5.99, 8.0, 20.63], [0.0, 1.98, 22.49], [2.0, 4.0, 7.11], [-0.0, 5.99, 8.97], [-0.0, 3.99, 10.19], [2.0, 5.99, 10.19], [2.0, 3.99, 11.41], [0.0, 5.99, 13.25], [2.0, 3.99, 16.35], [0.0, 5.99, 18.2], [-0.0, 3.99, 19.41], [2.0, 6.0, 19.42], [2.0, 3.99, 20.63], [0.0, 6.01, 22.49], [2.0, 7.99, 7.11], [-0.0, 9.98, 8.97], [-0.0, 7.99, 10.19], [2.0, 9.99, 10.19], [2.0, 7.99, 11.41], [0.0, 9.99, 13.25], [2.0, 7.99, 16.35], [0.0, 9.99, 18.2], [0.01, 7.99, 19.41], [2.0, 9.99, 19.42], [1.99, 7.98, 20.63], [-0.03, 10.01, 22.48], [2.0, 11.99, 7.11], [-0.0, 13.98, 8.97], [-0.0, 11.98, 10.19], [2.0, 13.98, 10.19], [2.0, 11.98, 11.41], [0.0, 13.98, 13.25], [2.0, 11.98, 16.35], [0.0, 13.98, 18.2], [0.0, 11.99, 19.42], [2.0, 13.97, 19.41], [1.99, 11.99, 20.63], [0.02, 13.97, 22.49], [-2.0, 11.99, 7.11], [3.99, 5.99, 8.97], [-4.0, 11.98, 10.19], [-2.0, 13.98, 10.19], [-2.0, 11.98, 11.41], [3.99, 5.99, 13.25], [-2.0, 11.98, 16.35], [3.99, 5.99, 18.2], [3.98, 4.0, 19.41], [-2.0, 13.98, 19.42], [-1.99, 11.98, 20.63], [3.99, 5.98, 22.49], [5.99, 7.99, 7.11], [3.99, 9.98, 8.97], [3.99, 7.99, 10.19], [5.99, 9.99, 10.19], [5.99, 7.99, 11.41], [3.99, 9.99, 13.25], [5.99, 7.99, 16.35], [3.99, 9.99, 18.2], [3.99, 7.99, 19.42], [5.99, 9.98, 19.42], [6.0, 7.99, 20.63], [3.99, 9.99, 22.5], [2.96, 5.57, 40.84], [-3.43, 10.37, 40.86], [-3.42, 10.37, 37.19], [-6.63, 8.77, 37.18], [2.96, 5.57, 33.51], [-3.43, 10.36, 33.51], [-3.43, 10.36, 29.9], [2.96, 5.58, 29.86], [2.97, 5.57, 26.22], [-3.4, 10.38, 26.31], [-0.23, 11.97, 40.84], [1.36, 8.77, 40.86], [1.37, 8.78, 37.19], [-1.84, 7.17, 37.18], [-0.24, 11.96, 33.51], [1.36, 8.77, 33.51], [1.35, 8.77, 29.82], [-0.23, 11.97, 29.82], [-0.23, 11.97, 26.13], [1.39, 8.75, 26.14], [-6.62, 8.77, 40.84], [-5.03, 5.57, 40.86], [-5.02, 5.58, 37.19], [-0.24, 11.96, 37.18], [-6.63, 8.77, 33.51], [-5.03, 5.57, 33.51], [-5.03, 5.58, 29.88], [-6.63, 8.78, 29.82], [-6.61, 8.79, 26.14], [-5.06, 5.58, 26.27], [-1.83, 7.17, 40.84], [-0.23, 3.98, 40.86], [-0.22, 3.98, 37.19], [4.56, 10.37, 37.18], [-1.83, 7.17, 33.51], [-0.24, 3.97, 33.51], [-0.23, 3.98, 29.85], [-1.83, 7.17, 29.81], [-1.84, 7.17, 26.12], [-0.24, 3.99, 26.21], [4.56, 10.37, 40.84], [6.16, 7.17, 40.86], [6.17, 7.18, 37.19], [2.96, 5.57, 37.18], [4.56, 10.36, 33.51], [6.16, 7.17, 33.51], [6.16, 7.17, 29.81], [4.56, 10.36, 29.88], [4.56, 10.39, 26.27], [6.16, 7.21, 26.11]], "largest_force_eV_per_A": 0.028}, "notes_on_the_results": {"warnings": ["The comparison with measurements had no search of the whole zone, and took every spin–orbit shift from r²SCAN, so it doesn't test how the edges of BiOI are found here."]}, "run_times": ["structure search with the learned potential PET-MAD and D3 (146 atoms): 286 s on 16 vCPUs (AMD EPYC).", "r²SCAN+rVV10 potentials and edges of a bulk crystal in our DFT code, 2 runs (2 to 6 atoms): 3 to 7 s each on 16 vCPUs (AMD EPYC).", "HSE06 band edges of a bulk crystal in our DFT code, 2 runs (2 to 6 atoms): 5 to 9 s each on 16 vCPUs (AMD EPYC, Intel Xeon).", "r²SCAN+rVV10 relaxation of a slab in our DFT code, 3 runs (50 to 146 atoms): 38 to 503 s each on 16 vCPUs (Intel Xeon).", "r²SCAN+rVV10 single point of a slab in our DFT code, 3 runs (50 to 146 atoms): 25 to 234 s each on 16 vCPUs (Intel Xeon).", "HSE06 band edges of BiOI, at listed points and over the zone, in our DFT code (6 atoms): 17 s on 16 vCPUs (Intel Xeon).", "HSE06 band edges of BiOI over the zone, without and with spin–orbit coupling, each started from r²SCAN, in our DFT code (6 atoms): 41 s on 16 vCPUs (Intel Xeon).", "HSE06 band edges of RbI, at listed points and over the zone, in our DFT code (2 atoms): 14 s on 16 vCPUs (AMD EPYC)."]}